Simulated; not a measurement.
{"property": "nucleation of a metal on a surface: a small cluster, flat against heaped", "metal": "Mo", "atoms": 3, "substrate": "β-Si₃N₄(10-10) with 4.5 NH₂ and 4.5 NH per nm²", "series": ["Mo clusters on β-Si₃N₄(10-10) with 4.5 NH₂ and 4.5 NH per nm², by the number of atoms", "Clusters of 3 atoms on β-Si₃N₄(10-10) with 4.5 NH₂ and 4.5 NH per nm², by the metal", "Clusters of 3 Mo atoms, by the substrate"], "slab": "The slab was cut from the bulk crystal, with six planes of Si. Its lowest layers are held at the bulk's places, and their cut bonds are capped with H. Its top was annealed with the learned potential PET-MAD-S 1.6, and r²SCAN+rVV10 then chose among several forms. Its cell has 120 atoms.", "method": "Plane-wave PAW DFT, with a dipole correction, a 2×2 k-mesh and 0.03 eV of Gaussian smearing, from which the energies are extrapolated to none. r²SCAN+rVV10 (cutoff 510 eV) chose the structures. PBEsol (510 eV) and rev-vdW-DF2 (510 eV) relaxed those again wherever they give a value, with no wider search. All are on r²SCAN+rVV10's lattice. In the DFT code each final energy had a search for lower electronic states with collinear spins, which doesn't try every magnetic order. There is no spin–orbit, zero-point or thermal term, and no vibrations were calculated. The free atom is in each method's lowest state, which needn't be the real atom's.", "search": "The learned potentials PET-MAD-S v1.6.0 and PET-OMat-S v1.0.0 (with D3) and a third one relaxed 454 random, grown and altered starts, some of them as deep as the lone adatom, and any that split or came within 4.3 Å of its periodic image was dropped. r²SCAN+rVV10 at 450 eV on a 1×1 k-mesh shifted off Γ began to relax 44 of their low structures, and went on with 17, of which 5 had the full settings. A potential also chose some of the relaxations' steps, but every structure here ends on DFT's own forces (at most 0.06 eV/Å, or 0.08 in the other relaxed methods).", "definitions": "A cluster is heaped if an atom sits on top of others, or stands over 1.2 Å above one and clearly further from the slab, so an upright one counts. Any other is called flat, and can be tilted, puckered or even three-dimensional. Either may be a saddle. One under which a bond of the slab has parted counts apart, as reacted. Reactions, alloying and defects weren't searched for. But for their difference, the energies are of the lower of flat and heaped, and a positive binding is a gain.", "known_errors": "This method missed our own marks against measurements. In r²SCAN+rVV10, dimers' binding on metals had a median error of 47% (0.09 eV; always guessing the measured median gives 34%), too strong in 6 of 14, with the right sign in 10 of 11 changes over 0.1 eV. Lone atoms' binding, nearly all on metals, had a median error of 26% (0.53 eV; always guessing the measured median gives 15%), too strong in 21 of 26, with the right sign in 48 of 62 changes over 0.1 eV. Whether the flat cluster of six is the lower gave the observed wetting in 50 of 59 pairs, and wrongly said 'wets' in 9 and 'does not wet' in 0, while guessing that metals alone are wetted gets 50. No nitride, silica or passivated face was among these. A search of twice the effort from another seed, on 25 random pairs of this sort, ended over 0.1 eV lower for 8 of 129 structures and as much higher for 1 (by at most 1.2 eV, or 11% of that one's binding against free atoms). It found 6 forms that the first hadn't, and missed 3. With a denser mesh (and a metal one layer thicker) or a wider sheet, the binding per atom of 12 clusters of four against free atoms moved by at most 0.09 eV (2%). Heaped less flat moved by at most 0.11 eV (10% of its mean size), but for one case whose new search missed the lowest heap, by 2.0 eV.", "doubts": ["Some of these results are doubtful; see the notes after them."], "note": "Its flat form's atoms differ in height by 1.2 Å, so that form isn't a level layer.", "energies_eV": {"heaped less flat, for the whole cluster (positive if flat is lower)": {"r²SCAN+rVV10": -0.39, "rev-vdW-DF2": -0.55}, "binding per atom, against lone adatoms": {"r²SCAN+rVV10": 1.68, "PBEsol": 2.81, "rev-vdW-DF2": 2.6}, "binding of the last atom, against a lone adatom": {"r²SCAN+rVV10": 2.17, "PBEsol": 3.43, "rev-vdW-DF2": 3.1}, "energy per atom over the bulk metal": {"r²SCAN+rVV10": 3.58, "PBEsol": 3.62, "rev-vdW-DF2": 3.43}, "binding per atom, against free atoms": {"r²SCAN+rVV10": 2.41, "PBEsol": 3.5, "rev-vdW-DF2": 3.33}}, "agreement_on_the_sign": {"heaped less flat, for the whole cluster (positive if flat is lower)": "all 2 methods agree", "binding per atom, against lone adatoms": "all 3 methods agree"}, "changes_of_form": ["In PBEsol the flat cluster became heaped."], "reacted_over_the_lowest_intact_in_r²SCAN+rVV10_eV": -1.46, "structures_in_r²SCAN+rVV10": {"surface_cell_ang": [[11.56, 0.0], [-1.57, 11.45]], "flat": {"shape": "planar", "raised_atoms": 0, "distances_between_neighbours_ang": [2.17, 2.18, 2.61], "each_atom's_nearest_in_the_slab_ang": ["N 2.41, H 2.49, H 2.53", "H 2.76, H 3.11", "N 2.35, H 2.59"], "heights_over_the_clean_slab's_highest_atom_but_H_ang": [0.26, 1.46, 0.87], "largest_move_of_a_slab_atom_but_H_ang": 0.49, "bader_charge_e": 0.16, "atoms'_Hirshfeld_moments_muB": [1.0, -0.9, 1.7], "moment_of_the_cell_muB": 2.0, "highest_filled_and_lowest_empty_level_on_the_mesh_from_the_vacuum_eV": [-3.29, -2.32], "binding_within_the_cluster_lifted_off_and_frozen_eV": 4.1, "binding_of_that_frozen_cluster_to_the_slab_eV": 2.74, "distance_to_its_periodic_image_ang": 9.5, "atoms_from_its_middle_ang": ["Mo 0.57 1.16 -0.60", "Mo 0.76 -0.64 0.59", "Mo -1.33 -0.53 0.01"], "nearest_slab_atoms_ang": ["N -2.67 -2.27 -0.81", "N 1.99 3.09 -0.82", "H -1.33 0.86 -2.18", "H 0.61 -0.84 -2.16", "H -3.61 -2.07 -0.45", "H 3.33 0.72 -0.51", "N 1.12 2.08 -3.21", "H -2.31 -3.14 -0.43", "H 1.48 3.88 -0.43", "H 2.84 2.91 -0.31", "N 0.65 -0.70 -3.18", "H -4.49 -0.10 -0.34", "N -1.56 1.23 -3.13", "Si 2.20 3.29 -2.56"]}, "heaped": {"shape": "planar", "raised_atoms": 1, "distances_between_neighbours_ang": [2.16, 2.17, 2.42], "each_atom's_nearest_in_the_slab_ang": ["N 2.27, N 2.43, H 2.50, H 2.50", "H 2.93", "N 2.39"], "heights_over_the_clean_slab's_highest_atom_but_H_ang": [-0.26, 1.44, 0.7], "largest_move_of_a_slab_atom_but_H_ang": 0.79, "bader_charge_e": 0.13, "atoms'_Hirshfeld_moments_muB": [0.2, -0.1, 1.4], "moment_of_the_cell_muB": 2.0, "highest_filled_and_lowest_empty_level_on_the_mesh_from_the_vacuum_eV": [-2.94, -2.3], "binding_within_the_cluster_lifted_off_and_frozen_eV": 4.1, "binding_of_that_frozen_cluster_to_the_slab_eV": 3.13, "distance_to_its_periodic_image_ang": 9.6, "atoms_from_its_middle_ang": ["Mo -0.67 -0.76 -0.89", "Mo 0.65 -0.59 0.81", "Mo 0.02 1.35 0.08"], "nearest_slab_atoms_ang": ["N 0.45 -0.80 -2.86", "N 1.67 2.94 -0.60", "N -2.68 -2.11 -0.65", "H 1.15 -1.45 -2.45", "H -1.93 1.16 -1.90", "H 2.50 2.57 -0.15", "H 1.35 3.79 -0.15", "H -2.35 -2.93 -0.14", "H 3.15 0.48 -0.27", "N -1.74 1.13 -2.91", "N -1.40 -2.85 -2.88", "H -3.49 -1.71 -0.18", "H -1.02 4.24 -0.23", "H -0.53 -3.84 -0.09", "Si -3.00 -2.43 -2.34", "Si -0.50 -1.82 -3.93", "N 0.92 2.06 -3.12"]}, "reacted": {"shape": "planar", "distances_between_neighbours_ang": [2.07, 2.36, 2.6], "each_atom's_nearest_in_the_slab_ang": ["H 1.85, N 2.14, N 2.37", "N 2.28", "H 1.94, N 2.31"], "heights_over_the_clean_slab's_highest_atom_but_H_ang": [-0.48, 1.06, 0.64], "slab_bonds_parted": {"H–N": 1}, "largest_move_of_a_slab_atom_but_H_ang": 0.46, "bader_charge_e": 1.11, "atoms'_Hirshfeld_moments_muB": [1.6, -0.8, 0.8], "moment_of_the_cell_muB": 2.0, "highest_filled_and_lowest_empty_level_on_the_mesh_from_the_vacuum_eV": [-3.33, -2.26], "distance_to_its_periodic_image_ang": 9.3, "atoms_from_its_middle_ang": ["Mo 0.22 1.20 -0.89", "Mo -1.00 -0.11 0.66", "Mo 0.78 -1.08 0.23"], "nearest_slab_atoms_ang": ["H 1.72 0.61 0.03", "N 1.05 0.37 -2.68", "N -2.50 -1.45 -0.41", "N 0.03 -3.18 -0.39", "N -1.10 2.23 -2.57", "H -0.80 -3.31 0.19", "H -3.43 -1.04 -0.19", "H -1.79 2.73 -2.00", "H -2.51 -2.40 -0.03", "H 2.75 -1.26 -1.82", "H 0.69 -3.93 -0.12", "N 1.56 3.11 -2.76", "Si 2.10 1.52 -3.29", "H 1.82 3.72 0.07", "H -3.95 0.97 0.07", "Si -0.05 3.46 -3.29", "Si 0.19 -0.68 -3.65", "Si -0.15 -3.29 -2.16", "N -0.78 -1.78 -2.69", "Si -2.37 -1.40 -2.17"]}}, "lone_adatom": {"binding_against_the_free_atom_eV": {"r²SCAN+rVV10": 0.73, "PBEsol": 0.69, "rev-vdW-DF2": 0.73}, "in_r²SCAN+rVV10": {"each_atom's_nearest_in_the_slab_ang": ["N 2.50, N 2.50, H 2.70, H 2.73, H 2.86"], "heights_over_the_clean_slab's_highest_atom_but_H_ang": [-0.22], "largest_move_of_a_slab_atom_but_H_ang": 0.08, "bader_charge_e": 0.06, "atoms'_Hirshfeld_moments_muB": [5.3], "moment_of_the_cell_muB": 6.0, "highest_filled_and_lowest_empty_level_on_the_mesh_from_the_vacuum_eV": [-3.02, -1.54]}}, "free_atom's_unpaired_electrons": {"r²SCAN+rVV10": 6.0, "PBEsol": 6.0, "rev-vdW-DF2": 6.0, "HSE06+D3(BJ)": 6.0}, "bulk_metal_cohesive_energy_eV": {"r²SCAN+rVV10": 5.99, "PBEsol": 7.12, "rev-vdW-DF2": 6.76}, "clean_slab_in_r²SCAN+rVV10": {"band_edges_from_the_vacuum_on_a_2x2_mesh_through_Gamma_eV": [-4.8, -0.71]}, "other_runs": "Those of the lone adatom, the clean slab and the other references are in this pair's record of two atoms, and each smaller cluster's in its own.", "notes_on_the_results": {"doubts": ["Under the lone adatom, a slab atom over 4.5 Å away moved by 0.9 Å, so its energy may include a change of the surface itself.", "Under the flat cluster of 2, a slab atom over 4.5 Å away moved by 1.4 Å, so its energy may include a change of the surface itself.", "Under the heaped cluster of 2, a slab atom over 4.5 Å away moved by 1.3 Å, so its energy may include a change of the surface itself.", "Under the flat cluster, a slab atom over 4.5 Å away moved by 1.2 Å, so its energy may include a change of the surface itself.", "Under the heaped cluster, a slab atom over 4.5 Å away moved by 1.1 Å, so its energy may include a change of the surface itself.", "With 1 and 3 Mo a reacted structure lies lower in r²SCAN+rVV10, so the intact ones that the energies use are only metastable.", "The program questioned the state or energy of the heaped cluster in rev-vdW-DF2 (reoriented_spins)."]}, "run_times": ["relaxations with a learned potential, and not DFT, 4 runs (123 atoms): 1 to 21 s each on one shared H100.", "search for a cluster's structures on the learned potential PET-MAD-S v1.6.0 (123 atoms): 1,073 s on 8 vCPUs (AMD EPYC).", "search for a cluster's structures on the learned potential PET-OMat-S v1.0.0 (123 atoms): 922 s on 8 vCPUs (AMD EPYC).", "r²SCAN+rVV10 points of a first look at a cluster, in the DFT code, 10 runs (123 atoms): 195 to 573 s each on 8 vCPUs (AMD EPYC, Intel Xeon).", "r²SCAN+rVV10 points of a first look at a cluster (first steps chosen on PET-MAD-S v1.6.0, corrected to them), in the DFT code, 8 runs (123 atoms): 334 to 666 s each on 8 vCPUs (AMD EPYC, Intel Xeon).", "r²SCAN+rVV10 points of a first look at a cluster (first steps chosen on PET-OMat-S v1.0.0, corrected to them), in the DFT code, 10 runs (123 atoms): 205 to 674 s each on 8 vCPUs (AMD EPYC, Intel Xeon).", "r²SCAN+rVV10 points that relax a cluster, in the DFT code, 5 runs (123 atoms): 289 to 459 s each on 8 vCPUs (AMD EPYC, Intel Xeon).", "r²SCAN+rVV10 points that relax a cluster (first steps chosen on PET-OMat-S v1.0.0, corrected to them), in the DFT code, 4 runs (123 atoms): 265 to 324 s each on 8 vCPUs (AMD EPYC, Intel Xeon).", "r²SCAN+rVV10 points that relax a cluster, with the search for lower states, in the DFT code, 3 runs (123 atoms): 566 to 1,408 s each on 16 vCPUs (Intel Xeon).", "r²SCAN+rVV10 points that relax a cluster, with the search for lower states (first steps chosen on PET-OMat-S v1.0.0, corrected to them), in the DFT code (123 atoms): 634 s on 16 vCPUs (Intel Xeon).", "search for a cluster's structures at the lone adatom's depth, on the learned potential PET-MAD-S v1.6.0, 3 runs (123 atoms): 232 to 340 s each on 16 vCPUs (AMD EPYC, Intel Xeon).", "search for a cluster's structures at the lone adatom's depth, on the learned potential PET-OMat-S v1.0.0, 3 runs (123 atoms): 198 to 383 s each on 16 vCPUs (AMD EPYC, Intel Xeon).", "r²SCAN+rVV10 points that relax a cluster (first steps chosen on PET-MAD-S v1.6.0, corrected to them), in the DFT code (123 atoms): 331 s on 8 vCPUs (Intel Xeon).", "r²SCAN+rVV10 points of a first look at a cluster (first steps chosen on PET-MAD-S v1.6.0, corrected to them), in the DFT code, 7 runs (123 atoms): 25 to 53 s each on one H100.", "r²SCAN+rVV10 points of a first look at a cluster (first steps chosen on PET-OMat-S v1.0.0, corrected to them), in the DFT code, 9 runs (123 atoms): 25 to 33 s each on one H100.", "r²SCAN+rVV10 points that relax a cluster (first steps chosen on PET-OMat-S v1.0.0, corrected to them), in the DFT code, 7 runs (123 atoms): 25 to 65 s each on one H100.", "r²SCAN+rVV10 points that relax a cluster, with the search for lower states (first steps chosen on PET-OMat-S v1.0.0, corrected to them), in the DFT code (123 atoms): 51 s on one H100.", "PBEsol points that relax a cluster, with the search for lower states, in the DFT code, 4 runs (123 atoms): 168 to 1,012 s each on 16 vCPUs (AMD EPYC, Intel Xeon).", "rev-vdW-DF2 points that relax a cluster, with the search for lower states, in the DFT code, 2 runs (123 atoms): 511 to 1,808 s each on 16 vCPUs (AMD EPYC, Intel Xeon).", "r²SCAN+rVV10 single points of a cluster lifted off its slab, with the search for lower states, in the DFT code, 2 runs (3 atoms): 169 to 482 s each on 8 vCPUs (Intel Xeon)."]}